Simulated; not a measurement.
{"series": "The (110) films of RhAl (CsCl type), with N on the upper face", "what_changes": "the thickness", "about": "These values are gathered from the members' own records, and the series may have further members that aren't given here. A pair of members is compared in the methods that have both. The methods disagree on it if two put it in opposite orders, each by more than any stated margin, and it's otherwise too close to tell if one is within that margin. Signs are counted likewise. A percentage is null where the mean size is within the margin. Agreement between methods doesn't show that they're right.", "quantities": [{"quantity": "the ballistic conductance per area along [001], in 1/(fΩ m²)", "methods_and_checks": ["Plane-wave DFT in VASP, for perfect, free-standing cuts through the crystal, relaxed in r²SCAN, and scaled to each other method's lattice. The cover has one atom in each repeat of the bare film, or 8.0 per nm². It's perfectly ordered, so it changes the bands but scatters nothing. Its atoms lie 3.0 Å apart, in rows that are 4.2 Å apart and run at 0° to [001] and 90° to [1-10]. Sizes are nominal. The ballistic conductance counts the open channels at 300 K, and isn't a resistivity. It hasn't been checked against measurements."], "members": [{"member": "0.63 nm, of Al3Rh3N", "note": "It has moments in r²SCAN, unlike the bulk in these runs. r²SCAN tends to overestimate a metal's moments, so they may be too large or spurious. The methods differ by over half on the largest moment, which is part of their spread. In r²SCAN the cover is unstable to its molecules at this coverage.", "r²SCAN": 0.775, "PBEsol": 0.873, "RPBE": 0.825}, {"member": "1.05 nm, of Al5Rh5N", "note": "It has moments in r²SCAN, unlike the bulk in these runs. r²SCAN tends to overestimate a metal's moments, so they may be too large or spurious. The methods differ by over half on the largest moment, which is part of their spread. In r²SCAN the cover is unstable to its molecules at this coverage.", "r²SCAN": 0.585, "PBEsol": 0.621, "RPBE": 0.608}], "agreement": {"margin": 0.01, "all methods": {"on_each_member's_sign": {"agree": 2, "disagree": 0}, "on_each_pair's_order": {"agree": 1, "disagree": 0}}, "PBEsol against r²SCAN": {"on_each_member's_sign": {"agree": 2, "disagree": 0}, "on_each_pair's_order": {"agree": 1, "disagree": 0}, "mean_difference": 0.067, "mean_absolute_difference_as_percent_of_the_mean_size": 9.9, "mean_absolute_difference_in_changes_between_members_as_percent_of_their_mean_size": 32.6}, "RPBE against r²SCAN": {"on_each_member's_sign": {"agree": 2, "disagree": 0}, "on_each_pair's_order": {"agree": 1, "disagree": 0}, "mean_difference": 0.0365, "mean_absolute_difference_as_percent_of_the_mean_size": 5.4, "mean_absolute_difference_in_changes_between_members_as_percent_of_their_mean_size": 14.2}}}, {"quantity": "the ballistic conductance per area along [1-10], in 1/(fΩ m²)", "methods_and_checks": ["Plane-wave DFT in VASP, for perfect, free-standing cuts through the crystal, relaxed in r²SCAN, and scaled to each other method's lattice. The cover has one atom in each repeat of the bare film, or 8.0 per nm². It's perfectly ordered, so it changes the bands but scatters nothing. Its atoms lie 3.0 Å apart, in rows that are 4.2 Å apart and run at 0° to [001] and 90° to [1-10]. Sizes are nominal. The ballistic conductance counts the open channels at 300 K, and isn't a resistivity. It hasn't been checked against measurements."], "members": [{"member": "0.63 nm, of Al3Rh3N", "note": "It has moments in r²SCAN, unlike the bulk in these runs. r²SCAN tends to overestimate a metal's moments, so they may be too large or spurious. The methods differ by over half on the largest moment, which is part of their spread. In r²SCAN the cover is unstable to its molecules at this coverage.", "r²SCAN": 0.516, "PBEsol": 0.606, "RPBE": 0.575}, {"member": "1.05 nm, of Al5Rh5N", "note": "It has moments in r²SCAN, unlike the bulk in these runs. r²SCAN tends to overestimate a metal's moments, so they may be too large or spurious. The methods differ by over half on the largest moment, which is part of their spread. In r²SCAN the cover is unstable to its molecules at this coverage.", "r²SCAN": 0.36, "PBEsol": 0.398, "RPBE": 0.391}], "agreement": {"margin": 0.01, "all methods": {"on_each_member's_sign": {"agree": 2, "disagree": 0}, "on_each_pair's_order": {"agree": 1, "disagree": 0}}, "PBEsol against r²SCAN": {"on_each_member's_sign": {"agree": 2, "disagree": 0}, "on_each_pair's_order": {"agree": 1, "disagree": 0}, "mean_difference": 0.064, "mean_absolute_difference_as_percent_of_the_mean_size": 14.6, "mean_absolute_difference_in_changes_between_members_as_percent_of_their_mean_size": 33.3}, "RPBE against r²SCAN": {"on_each_member's_sign": {"agree": 2, "disagree": 0}, "on_each_pair's_order": {"agree": 1, "disagree": 0}, "mean_difference": 0.045, "mean_absolute_difference_as_percent_of_the_mean_size": 10.3, "mean_absolute_difference_in_changes_between_members_as_percent_of_their_mean_size": 17.9}}}, {"quantity": "the adsorption energy over half a molecule, in eV", "methods_and_checks": ["Plane-wave DFT in VASP, for perfect, free-standing cuts through the crystal, relaxed in r²SCAN, and scaled to each other method's lattice. The cover has one atom in each repeat of the bare film, or 8.0 per nm². It's perfectly ordered, so it changes the bands but scatters nothing. Its atoms lie 3.0 Å apart, in rows that are 4.2 Å apart and run at 0° to [001] and 90° to [1-10]. Sizes are nominal. The ballistic conductance counts the open channels at 300 K, and isn't a resistivity. It hasn't been checked against measurements."], "members": [{"member": "0.63 nm, of Al3Rh3N", "note": "It has moments in r²SCAN, unlike the bulk in these runs. r²SCAN tends to overestimate a metal's moments, so they may be too large or spurious. The methods differ by over half on the largest moment, which is part of their spread. In r²SCAN the cover is unstable to its molecules at this coverage.", "r²SCAN": 0.69, "PBEsol": 0.68, "RPBE": 1.01}, {"member": "1.05 nm, of Al5Rh5N", "note": "It has moments in r²SCAN, unlike the bulk in these runs. r²SCAN tends to overestimate a metal's moments, so they may be too large or spurious. The methods differ by over half on the largest moment, which is part of their spread. In r²SCAN the cover is unstable to its molecules at this coverage.", "r²SCAN": 0.62, "PBEsol": 0.6, "RPBE": 0.93}], "agreement": {"margin": 0.03, "all methods": {"on_each_member's_sign": {"agree": 2, "disagree": 0}, "on_each_pair's_order": {"agree": 1, "disagree": 0}}, "PBEsol against r²SCAN": {"on_each_member's_sign": {"agree": 2, "disagree": 0}, "on_each_pair's_order": {"agree": 1, "disagree": 0}, "mean_difference": -0.015, "mean_absolute_difference_as_percent_of_the_mean_size": 2.3, "mean_absolute_difference_in_changes_between_members_as_percent_of_their_mean_size": 14.3}, "RPBE against r²SCAN": {"on_each_member's_sign": {"agree": 2, "disagree": 0}, "on_each_pair's_order": {"agree": 1, "disagree": 0}, "mean_difference": 0.315, "mean_absolute_difference_as_percent_of_the_mean_size": 48.1, "mean_absolute_difference_in_changes_between_members_as_percent_of_their_mean_size": 14.3}}}]}